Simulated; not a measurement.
{"material": "Fm-3m Au(111) on F-43m InAs(111)A", "family": "metals on semiconductors and insulators", "design": {"substrate": "InAs", "film": "Au", "fit": 1}, "method": "One abrupt interface between two stoichiometric slabs in vacuum, at 0 K, with the film strained to the substrate. Indices are on the axes of each space group's standard setting. Each crystal was relaxed beforehand in r²SCAN+rVV10 in VASP. The learned potential PET-MAD ranked its faces and endings, and with D3 chose the arrangement, and but for magnetic metals and some other magnets set the film's thinning and inner displacements and each slab's far face, which DFT holds as they are. r²SCAN+rVV10 in our DFT code (PAW, 480 eV, dipole correction) relaxed up to 6 Å on each side of the interface, and the same atoms of each slab alone, for up to three pairs of endings. The values are those of the pair with the highest work of separation less the cost of its two cuts, which is the potential's less what the bare slabs gain in DFT. Band edges are those of the unstrained bulk crystals in HSE06, plus any spin–orbit shift from r²SCAN in VASP, lined up by the atoms' potentials in each slab's middle, and followed to the interface along any field there.", "check_against_measurements": {"summary": "The barriers were compared with published measurements on 249 pairs, whatever face was measured and with a pair's two barriers related by its measured gap, and were 0.45 eV off for electrons and 0.53 for holes (root mean square), with the largest misses on wide gaps. Their differences between two substrates under one metal beat predicting none, though for electrons only narrowly without the gaps of over 5 eV, but those between two metals on one substrate didn't: they were 0.44 eV off against 0.38, though 70% of those measured at 0.2 eV or more had the right sign. The works were compared with those of 62 pairs, mostly from liquid drops on ceramics or glass and then raised by 28% (the median by which the solid metals' calculated surface energies exceed their liquids' measured surface tensions), and were 0.76 J/m² too high on average, most of all on nitrides, SiC and diamond, and their differences were worse than predicting none (1.04 against 0.54 J/m²). The dipole is unchecked. Where two metals' barriers were calculated to differ by 0.65 eV or more, the measured difference was typically a third of that, so a ranking of metals is the calculation's, and may not hold in real contacts. The 25 electron barriers that were calculated at 0.6 eV or less, with 1.5 eV or more for holes, were 0.5 eV too low on average. About a fifth of the library was added after this comparison: most of its magnets, ordered alloys and semimetals, every crystal of over 24 atoms, and those with Pr, Nd or a noble gas. Eleven electron barriers with those metals, seven of them Cr's, were then 0.77 eV off, or 0.43 without Cr on BN, which was 2.2 eV too low. Three more were stopped unfinished.", "properties": {"electron barrier": {"bar": "missed, with an error in a change of substrate of 0.63 eV, against a bar of 0.40 and 1.31 for predicting no change", "least_change_taken_as_resolved": "0.65 eV"}, "hole barrier": {"bar": "missed, with an error in a change of substrate of 0.80 eV, against a bar of 0.40 and 1.71 for predicting no change", "least_change_taken_as_resolved": "0.8 eV"}}, "failed": {"a barrier's change between two metals on one substrate": "an error of 0.44 eV, against a bar of 0.40 and 0.38 for predicting no change", "work of separation": "an error in a change of 1.04 J/m², against a bar of 0.45 and 0.54 for predicting no change"}}, "warnings": ["Nothing tests how far the two crystals would react in time, or whether this interface could be grown. Other faces, endings or oxygen contents can give very different values."], "caution": "Some of these results are doubtful; see the notes after them.", "substrate": {"formula": "InAs", "space_group": "F-43m", "lattice_lengths_A": [6.088, 6.088, 6.088], "face": "(111)A", "cells_in_the_ending": 4, "outer_planes_before_relaxing": "As, In₄ at 2.6 Å", "on_the_relaxed_bare_face": "each element's outermost atom lies at a depth of 0.0 Å for As and 1.7 Å for In", "hse06_gap_eV": 0.29, "r2scan_rvv10_gap_without_spin_orbit_coupling_eV": 0.12, "spin_orbit_coupling_included": true, "bare_ionisation_energy_eV": 5.23, "bare_electron_affinity_eV": 4.94}, "film": {"formula": "Au", "space_group": "Fm-3m", "lattice_lengths_A": [4.112, 4.112, 4.112], "face": "(111)", "cells_in_the_ending": 1, "outer_planes_before_relaxing": "Au, Au at 2.4 Å", "note": "The lattice lengths are the unstrained crystal's, and the bare levels the strained film's.", "bare_work_function_eV": 5.22}, "fit": "9 cells of Au(111) on 4 of InAs(111)A, with [1-10] along [10-1], in 64.2 Å² and 101 atoms; the film is strained by −1.3% and −1.3% in the plane and +1.8% along its normal", "values": {"electron_barrier_eV": -0.07, "hole_barrier_eV": 0.36, "work_of_separation_J_per_m2": 1.37, "shortest_distance_across_A": 2.44, "interface_dipole_eV": 0.35}, "standard_errors": {"electron_barrier_eV": 0.2, "hole_barrier_eV": 0.2, "interface_dipole_eV": 0.2}, "definitions": {"electron_barrier_eV": "The substrate's conduction edge less the Fermi level.", "hole_barrier_eV": "The Fermi level less the substrate's valence edge.", "work_of_separation_J_per_m2": "The energy to part the interface into two relaxed slabs, with the film still strained.", "shortest_distance_across_A": "The shortest distance between an atom of the substrate and one of the film.", "interface_dipole_eV": "How far joining raises the film's levels against the substrate's, from where a common vacuum level puts them.", "standard_errors": "Rough allowances for tied endings, a field in a slab, charge in r²SCAN's bands or a semimetal's gap on the k-mesh. They aren't statistical, and leave out the method's own error."}, "search": ["the learned potential PET-MAD, with D3's dispersion, relaxed 32 placings of 2 pairs of endings, and has a work of separation of 1.28 J/m² for this one", "InAs(111)A is made neutral by a partly filled outer plane, and ends, before relaxing and in 4 cells of its face, in As, In₄ at 2.6 Å"], "other_endings": ["in the same DFT with InAs ending in In₃, As₄ at 0.9 Å, which ranks 0.14 J/m² behind: electron barrier −0.13 eV, hole barrier 0.42 eV, dipole +1.14 eV and work of separation 1.07 J/m², with a bare ionisation energy of 4.50 eV for InAs and Au–In nearest across (its joined cell's furthest atom, of In, moved 0.63 Å; less sure, for charge in r²SCAN's own bands and a negative barrier)"], "bonding": "shortest distance across 2.44 Å (Au–As, the film's atom first); contacts within 1.17 times their covalent radii and 0.7 Å of both atoms' shortest: Au–As 4.7 per nm² at 2.44–2.49 Å, Au–In 14.0 per nm² at 2.84–3.25 Å", "structure": {"cell_A": [[8.609, 0.0, 0.0], [-4.305, 7.456, 0.0], [0.0, 0.0, 48.0]], "symbols": "As As As In In In In As As As As In In In In As As As As In In In In As As As As In In In In As As As As In In In In As As As As In In In In As As As As In In In In As Au Au Au Au Au Au Au Au Au Au Au Au Au Au Au Au Au Au Au Au Au Au Au Au Au Au Au Au Au Au Au Au Au Au Au Au Au Au Au Au Au Au Au Au Au", "substrate_atoms": 56, "positions_from_the_learned_potential_A": [[2.1, 6.25, 6.63], [4.31, 2.42, 6.63], [-2.09, 6.24, 6.63], [4.31, 6.98, 7.8], [6.05, 3.96, 7.8], [0.0, 7.45, 7.79], [2.57, 3.97, 7.8], [0.0, 0.02, 10.39], [-2.14, 3.71, 10.39], [0.0, 7.45, 10.42], [2.14, 3.71, 10.39], [2.17, 1.23, 11.28], [-0.0, 4.98, 11.28], [6.44, 1.23, 11.28], [4.3, 4.97, 11.29], [2.15, 1.24, 13.91], [-0.0, 4.97, 13.91], [6.46, 1.24, 13.91], [4.3, 4.97, 13.91], [4.3, 2.49, 14.79], [2.15, 6.21, 14.79], [0.0, 2.49, 14.79], [-2.15, 6.21, 14.79], [4.3, 2.49, 17.43], [2.15, 6.21, 17.43], [0.0, 2.49, 17.43], [-2.15, 6.21, 17.43], [-2.15, 3.73, 18.31], [4.3, 7.46, 18.31], [2.15, 3.73, 18.31], [-0.0, 7.46, 18.31], [-2.15, 3.73, 20.94], [4.3, 7.46, 20.94], [2.15, 3.73, 20.94], [-0.0, 7.46, 20.94], [0.0, 4.97, 21.82], [2.15, 1.24, 21.82], [4.3, 4.97, 21.82], [6.46, 1.24, 21.82], [0.0, 4.97, 24.46], [2.15, 1.24, 24.46], [4.3, 4.97, 24.46], [6.46, 1.24, 24.46], [2.15, 6.22, 25.31], [4.31, 2.48, 25.31], [-2.15, 6.21, 25.36], [-0.01, 2.48, 25.26], [2.11, 6.29, 27.94], [4.34, 2.41, 27.94], [-2.12, 6.23, 28.02], [-0.08, 2.44, 27.9], [0.03, 0.04, 28.99], [-2.11, 3.73, 28.99], [-0.01, 7.45, 29.05], [2.06, 3.68, 28.6], [4.04, 4.83, 30.06], [5.32, 0.59, 41.37], [3.89, 1.42, 38.89], [-0.42, 7.22, 36.47], [5.33, 0.6, 34.03], [3.9, 1.41, 31.52], [8.19, 0.59, 41.37], [6.76, 1.42, 38.89], [2.45, 7.22, 36.47], [8.2, 0.63, 34.09], [6.77, 1.44, 31.44], [2.45, 0.59, 41.37], [1.02, 1.42, 38.89], [-3.29, 7.22, 36.47], [2.46, 0.61, 34.03], [1.03, 1.43, 31.42], [2.45, 5.56, 41.37], [1.02, 6.39, 38.89], [1.02, 4.73, 36.47], [2.44, 5.57, 34.03], [1.01, 6.42, 31.52], [5.32, 5.56, 41.37], [3.89, 6.39, 38.89], [3.89, 4.73, 36.47], [5.34, 5.58, 34.07], [3.89, 6.58, 31.77], [-0.42, 5.56, 41.37], [-1.85, 6.39, 38.89], [-1.85, 4.73, 36.47], [-0.4, 5.56, 34.03], [-1.81, 6.43, 31.58], [3.89, 3.07, 41.37], [2.45, 3.9, 38.89], [2.45, 2.25, 36.47], [3.88, 3.07, 34.03], [2.33, 3.85, 31.55], [6.76, 3.07, 41.37], [5.32, 3.9, 38.89], [5.32, 2.25, 36.47], [6.79, 3.07, 34.09], [5.48, 3.83, 31.77], [1.02, 3.07, 41.37], [-0.42, 3.9, 38.89], [-0.42, 2.25, 36.47], [1.02, 3.08, 33.97], [-0.41, 3.93, 31.42]], "relaxed_positions_A": [[2.1, 6.25, 6.63], [4.31, 2.42, 6.63], [-2.09, 6.24, 6.63], [4.31, 6.98, 7.8], [6.05, 3.96, 7.8], [0.0, 7.45, 7.79], [2.57, 3.97, 7.8], [0.0, 0.02, 10.39], [-2.14, 3.71, 10.39], [0.0, 7.45, 10.42], [2.14, 3.71, 10.39], [2.17, 1.23, 11.28], [-0.0, 4.98, 11.28], [6.44, 1.23, 11.28], [4.3, 4.97, 11.29], [2.15, 1.24, 13.91], [0.0, 4.97, 13.91], [6.46, 1.24, 13.91], [4.3, 4.97, 13.91], [4.3, 2.49, 14.79], [2.15, 6.21, 14.79], [0.0, 2.49, 14.79], [-2.15, 6.21, 14.79], [4.3, 2.49, 17.43], [2.15, 6.21, 17.43], [0.0, 2.49, 17.43], [-2.15, 6.21, 17.43], [-2.15, 3.73, 18.31], [4.3, 7.46, 18.31], [2.15, 3.73, 18.31], [0.0, 7.46, 18.31], [-2.15, 3.73, 20.94], [4.3, 7.46, 20.94], [2.15, 3.73, 20.94], [0.0, 7.46, 20.94], [0.0, 4.97, 21.82], [2.15, 1.24, 21.82], [4.3, 4.97, 21.82], [6.46, 1.24, 21.82], [0.0, 4.97, 24.46], [2.15, 1.24, 24.46], [4.3, 4.97, 24.46], [6.46, 1.24, 24.46], [2.14, 6.22, 25.34], [4.31, 2.47, 25.33], [-2.15, 6.22, 25.37], [-0.0, 2.48, 25.29], [2.03, 6.29, 27.97], [4.26, 2.38, 27.95], [-2.21, 6.23, 28.01], [-0.09, 2.44, 27.94], [-0.08, 0.04, 29.05], [-2.18, 3.69, 28.94], [-0.1, 7.42, 29.12], [2.03, 3.71, 28.74], [4.14, 4.82, 30.1], [5.29, 0.67, 41.33], [3.85, 1.49, 38.85], [-0.45, 7.3, 36.43], [5.35, 0.63, 34.03], [3.99, 1.41, 31.56], [8.16, 0.67, 41.33], [6.72, 1.49, 38.85], [2.42, 7.3, 36.43], [8.22, 0.66, 34.09], [6.87, 1.41, 31.48], [2.42, 0.67, 41.33], [0.98, 1.49, 38.85], [-3.32, 7.3, 36.43], [2.47, 0.64, 34.03], [1.14, 1.41, 31.41], [2.42, 5.64, 41.33], [0.98, 6.46, 38.85], [0.98, 4.81, 36.43], [2.46, 5.6, 34.03], [1.11, 6.4, 31.57], [5.29, 5.64, 41.33], [3.85, 6.46, 38.85], [3.85, 4.81, 36.43], [5.37, 5.6, 34.05], [3.99, 6.58, 31.82], [-0.45, 5.64, 41.33], [-1.89, 6.46, 38.85], [-1.89, 4.81, 36.43], [-0.39, 5.59, 34.04], [-1.7, 6.43, 31.6], [3.86, 3.15, 41.33], [2.42, 3.98, 38.85], [2.42, 2.33, 36.43], [3.91, 3.11, 34.0], [2.42, 3.82, 31.6], [6.73, 3.15, 41.33], [5.29, 3.98, 38.85], [5.29, 2.33, 36.43], [6.82, 3.09, 34.09], [5.61, 3.81, 31.77], [0.99, 3.15, 41.33], [-0.45, 3.98, 38.85], [-0.45, 2.33, 36.43], [1.05, 3.11, 33.99], [-0.3, 3.91, 31.45]], "largest_force_eV_per_A": 0.027}, "notes_on_the_results": {"known_limit": "Against measurements of liquid metals on crystals with a gap, this method's works of separation did worse than predicting no change. They are those of ideal, clean faces, and can be many times the measured ones, above all on diamond, SiC and nitrides. Our DFT code often warns that a k-mesh, which is shifted off Γ, lacks the crystal's symmetry. For 107 bulk crystals with that warning, the HSE06 gaps were within 0.1 eV of VASP's. Its effect on the slabs is untested. ", "warnings": ["InAs's bare levels, and so the dipole, are those of its partly filled plane, and may be far from a real surface's. So may the line-up, where the crystals hardly bond.", "r²SCAN all but closes InAs's gap, so its edges are less sure.", "The Fermi level has reached r²SCAN's own conduction band, whose carriers hold it back, so the barriers are less sure. The edges are read just behind the relaxed atoms.", "A negative barrier's size isn't reliable, since the edges were corrected after the charge had settled, and the k-mesh misses the band's extremum. It means that there is little or no barrier, and that the other is about the gap.", "The joined cell has rearranged, moving an atom of As in InAs by 2.7 Å, and another search could end elsewhere.", "Alone, the slab of InAs has rearranged, moving an atom of As by 2.6 Å. Its bare levels are that slab's, and the work is measured against it."]}, "run_times": ["structure search with the learned potential PET-MAD and D3 (101 atoms): 182 s on 16 vCPUs (AMD EPYC).", "r²SCAN+rVV10 potentials and edges of a bulk crystal in our DFT code (2 atoms): 4 s on 16 vCPUs (AMD EPYC).", "HSE06 band edges of a bulk crystal in our DFT code (2 atoms): 6 s on 16 vCPUs (AMD EPYC).", "r²SCAN+rVV10 relaxation of a slab in our DFT code, 5 runs (45 to 101 atoms): 45 to 292 s each on 16 vCPUs (AMD EPYC, Intel Xeon).", "r²SCAN+rVV10 single point of a slab in our DFT code, 5 runs (45 to 101 atoms): 35 to 382 s each on 16 vCPUs (AMD EPYC, Intel Xeon)."]}